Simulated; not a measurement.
{"formula": "Pd16Se7", "space_group": "I-43m", "property": "orbital make-up of the electronic states", "method": {"name": "r²SCAN, with Löwdin's projections of the states", "program": "our DFT code", "known_error": "In our tests on 61 crystals, our DFT code and VASP agreed within 0.05 eV on a centre and 1 point on a share nine times in ten, but another choice of orbitals often changes a share by 10 to 60% of itself, and typically moves a centre by 0.1 eV, or by 0.3 for an early metal's d and 0.7 for a metal's p."}, "notes": ["Our DFT code projects the states on free atoms' orbitals, made orthogonal by Löwdin's method, and our own script averages over energy, so counts and shares are approximate.", "A shell's centre is the mean energy of the middle 80% of its filled states, over all its element's atoms, and its marks are the means around their 10% and 90% points. Its count includes its share of the bonds, so a formally empty shell has one too.", "Energies are from the Fermi level, and states are counted down to −12 eV, or −17 for Se 4p. A shell may have gaps between its marks, so its centre is a mean and needn't be a level. Weight in a distant band can pull a mark far out, and the centre too.", "Densities of states are of both spins, and are converged to about 5%, except beside narrow peaks and in dips. Those at the Fermi level are averaged over about 0.1 eV, so beside a steep edge they take in its tail.", "The rest of the states lies in shells that aren't named, such as most elements' outer s, or in no orbital, as between the atoms. Most metals' empty p shells aren't projected on, so their neighbours' counts and shares take in part of that weight.", "These states are calculated without spin–orbit coupling, which would split Se 4p."], "values": {"filled_shells": {"Pd 4d": {"electrons_per_atom": 9.2, "centre_eV": -2.49, "lower_mark_eV": -4.7, "upper_mark_eV": -0.9}, "Se 4p": {"electrons_per_atom": 4.3, "centre_eV": -4.52, "lower_mark_eV": -6.5, "upper_mark_eV": -0.8}}, "states_at_the_fermi_level_per_eV_per_atom": 0.69, "mean_states_per_eV_per_atom_in_ranges_from_the_fermi_level": {"−1.5 to 0 eV": 1.19, "−0.3 to 0 eV": 0.71, "0 to 0.3 eV": 0.43, "0 to 1.5 eV": 0.36}, "shares_at_the_fermi_level_percent": {"Pd 4d": 60, "Se 4p": 31, "the rest": 10}, "states_at_the_fermi_level_per_eV_per_atom_of_its_element": {"Pd 4d": 0.59, "Se 4p": 0.69}}, "structure": {"cell": {"a": 9.256}, "sites": [["Pd", "8c", 0.1246, 0.1246, 0.1246], ["Pd", "24g", 0.1726, 0.1726, 0.4208], ["Se", "6b", 0, 0.5, 0.5], ["Se", "8c", 0.3504, 0.3504, 0.3504]], "relaxed_in": "r²SCAN", "starting_structure": "a guess, made by putting other elements into another crystal's structure, and relaxing or resizing it with learned potentials"}, "ground_state": {"method": "r²SCAN", "program": "our DFT code", "energy_above_hull_meV_per_atom": 22, "magnetic_order": "none"}, "notes_on_the_results": {"notes": ["Within 1.5 eV of the Fermi level the density of states, per eV and atom and averaged over about 0.1 eV, is highest (1.97) at −1.30 eV. Within 1.5 eV of the Fermi level it is lowest (0.27) at +1.00 eV."]}, "run_times": {"this_property": ["Our DFT code, r²SCAN single point with density of states (23 atoms, 6×6×6 k-mesh, 10×10×10 k-mesh for the density of states): 67 s on 16 vCPUs (AMD EPYC)."]}}